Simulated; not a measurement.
{"material": "P6₃/mmc MoTe₂(0001) on P6₃mc AlN(0001)A", "family": "junctions of semiconductors and insulators", "design": {"substrate": "AlN", "film": "MoTe2", "fit": 1}, "method": "One abrupt interface between two stoichiometric slabs in vacuum, at 0 K, with the film strained to the substrate. Indices are on the axes of each space group's standard setting. Each crystal was relaxed beforehand in r²SCAN+rVV10 in VASP. The learned potential PET-MAD ranked its faces and endings, and with D3 chose the arrangement, and but for magnetic metals and some other magnets set the film's thinning and inner displacements and each slab's far face, which DFT holds as they are. r²SCAN+rVV10 in our DFT code (PAW, 480 eV, dipole correction) relaxed up to 6 Å on each side of the interface, and the same atoms of each slab alone, for up to three pairs of endings. The values are those of the pair whose joined cell has the lowest energy in that DFT, once their unlike far faces are allowed for. The joined cells have the same atoms, and what one far face costs more than another is taken from single points of the same method, on slabs as wide as one repeat of the ending, which have those far faces, as the potential relaxed them, under the same top. Band edges are those of the unstrained bulk crystals in HSE06, plus any spin–orbit shift, lined up by the atoms' potentials in each slab's middle, and followed to the interface along any field there. The spin–orbit shifts of MoTe₂ are from r²SCAN in VASP.", "check_against_measurements": {"summary": "The valence offsets were compared with published measurements on 103 pairs, whatever face was measured, and the conduction offsets on 40, many of them derived from measured gaps. They were 0.91 and 0.93 eV off (root mean square). Half of the valence offsets were within 0.38 eV, but 19 missed by over 1 eV, and the worst by 3.9 eV. Sorted afterwards, those with a face that is said to be made neutral by a partly filled plane, or with a warning of a field, did no better than predicting no change, and those with a gap of over 6 eV were about 1.2 eV off. The work and the dipole are unchecked. About a fifth of the library was added after this comparison: most of its magnets, ordered alloys and semimetals, every crystal of over 24 atoms, and those with Pr, Nd or a noble gas.", "properties": {"valence offset": {"bar": "missed, with a mean error in a change of 0.92 eV, against a bar of 0.35 and 1.76 for predicting no change", "least_change_taken_as_resolved": "0.95 eV"}, "conduction offset": {"bar": "missed, with a mean error in a change of 0.70 eV, against a bar of 0.35 and 1.42 for predicting no change", "least_change_taken_as_resolved": "0.95 eV"}}}, "warnings": ["Nothing tests how far the two crystals would react in time, or whether this interface could be grown. Other faces, endings or oxygen contents can give very different values."], "caution": "Some of these results are doubtful; see the notes after them.", "substrate": {"formula": "AlN", "space_group": "P6_3mc", "lattice_lengths_A": [3.102, 3.102, 4.972], "face": "(0001)A", "cells_in_the_ending": 4, "outer_planes_before_relaxing": "N, Al₄ at 1.9 Å, N₄ at 2.5 Å", "on_the_relaxed_bare_face": "each element's outermost atom lies at a depth of 0.0 Å for N and 1.1 Å for Al", "hse06_gap_eV": 5.64, "r2scan_rvv10_gap_without_spin_orbit_coupling_eV": 4.88, "spin_orbit_coupling_included": false, "bare_ionisation_energy_eV": 8.2, "bare_electron_affinity_eV": 2.55}, "film": {"formula": "MoTe2", "space_group": "P6_3/mmc", "lattice_lengths_A": [3.546, 3.546, 14.239], "face": "(0001)", "cells_in_the_ending": 1, "outer_planes_before_relaxing": "Te, Mo at 1.8 Å", "on_the_relaxed_bare_face": "each element's outermost atom lies at a depth of 0.0 Å for Te and 1.8 Å for Mo", "note": "The lattice lengths are the unstrained crystal's, and the bare levels the strained film's.", "hse06_gap_eV": 1.19, "r2scan_rvv10_gap_without_spin_orbit_coupling_eV": 0.9, "spin_orbit_coupling_included": true, "bare_ionisation_energy_eV": 5.17, "bare_electron_affinity_eV": 3.97}, "fit": "3 cells of MoTe₂(0001) on 4 of AlN(0001)A, with [01-10] along [11-20], in 33.3 Å² and 108 atoms; the film is strained by +1.0% and +1.0% in the plane and −0.7% along its normal", "values": {"valence_offset_eV": 2.87, "conduction_offset_eV": -1.59, "work_of_separation_J_per_m2": 0.65, "shortest_distance_across_A": 2.04, "interface_dipole_eV": -0.17, "alignment": "straddling (type I), with the lower conduction edge in MoTe₂ and the higher valence edge in MoTe₂"}, "standard_errors": {"valence_offset_eV": 0.15, "conduction_offset_eV": 0.15, "interface_dipole_eV": 0.15}, "definitions": {"valence_offset_eV": "The film's valence edge less the substrate's.", "conduction_offset_eV": "The film's conduction edge less the substrate's.", "work_of_separation_J_per_m2": "The energy to part the interface into two relaxed slabs, with the film still strained.", "shortest_distance_across_A": "The shortest distance between an atom of the substrate and one of the film.", "interface_dipole_eV": "How far joining raises the film's levels against the substrate's, from where a common vacuum level puts them.", "standard_errors": "Rough allowances for tied endings, a field in a slab, charge in r²SCAN's bands or a semimetal's gap on the k-mesh. They aren't statistical, and leave out the method's own error."}, "search": ["the learned potential PET-MAD, with D3's dispersion, relaxed 32 placings of 2 pairs of endings, and has a work of separation of 1.16 J/m² for this one", "AlN(0001)A is made neutral by a partly filled outer plane, and ends, before relaxing and in 4 cells of its face, in N, Al₄ at 1.9 Å, N₄ at 2.5 Å", "MoTe₂ ends, before relaxing and in one cell of its face, in Te, Mo at 1.8 Å"], "other_endings": ["in the same DFT with AlN ending in Al₃, N₄ at 0.6 Å, Al₄ at 2.5 Å, which ranks 0.42 J/m² behind: valence offset +0.86 eV, conduction offset −3.59 eV, dipole +0.21 eV and work of separation 0.49 J/m², with a bare ionisation energy of 5.82 eV for AlN and Te–Al nearest across (its joined cell's furthest atom, of Al, moved 0.29 Å; less sure, for a field in a slab, next to no gap in the joined cell and states deep in a bare slab's gap)"], "bonding": "shortest distance across 2.04 Å (Te–N, the film's atom first); contacts within 1.17 times their covalent radii and 0.7 Å of both atoms' shortest: Te–N 3.0 per nm² at 2.04 Å, Te–Al 3.0 per nm² at 2.92 Å", "structure": {"cell_A": [[6.203, 0.0, 0.0], [-3.102, 5.372, 0.0], [0.0, 0.0, 61.44]], "symbols": "N N N Al Al Al Al N N N N Al Al Al Al N N N N Al Al Al Al N N N N Al Al Al Al N N N N Al Al Al Al N N N N Al Al Al Al N N N N Al Al Al Al N N N N Al Al Al Al N N N N Al Al Al Al N Te Mo Te Te Mo Te Te Mo Te Te Mo Te Te Mo Te Te Mo Te Te Mo Te Te Mo Te Te Mo Te Te Mo Te Te Mo Te Te Mo Te", "substrate_atoms": 72, "positions_from_the_learned_potential_A": [[3.12, 3.59, 6.78], [1.55, 0.87, 6.78], [-0.03, 3.59, 6.78], [1.55, 4.23, 7.32], [2.89, 1.91, 7.32], [-1.55, 4.48, 7.23], [0.21, 1.91, 7.32], [1.55, 4.5, 9.17], [3.12, 1.78, 9.17], [-1.55, 4.48, 9.2], [-0.02, 1.78, 9.17], [4.65, 0.89, 9.77], [3.13, 3.59, 9.75], [1.55, 0.87, 9.75], [-0.03, 3.59, 9.75], [4.65, 0.9, 11.64], [3.1, 3.58, 11.64], [1.55, 0.9, 11.64], [0.0, 3.58, 11.64], [1.55, 4.48, 12.23], [3.1, 1.79, 12.23], [-1.55, 4.48, 12.23], [0.0, 1.79, 12.23], [1.55, 4.48, 14.13], [3.1, 1.79, 14.13], [-1.55, 4.48, 14.13], [0.0, 1.79, 14.13], [4.65, 0.9, 14.72], [3.1, 3.58, 14.72], [1.55, 0.9, 14.72], [0.0, 3.58, 14.72], [4.65, 0.9, 16.61], [3.1, 3.58, 16.61], [1.55, 0.9, 16.61], [0.0, 3.58, 16.61], [1.55, 4.48, 17.2], [3.1, 1.79, 17.2], [-1.55, 4.48, 17.2], [0.0, 1.79, 17.2], [1.55, 4.48, 19.1], [3.1, 1.79, 19.1], [-1.55, 4.48, 19.1], [0.0, 1.79, 19.1], [4.65, 0.9, 19.69], [3.1, 3.58, 19.69], [1.55, 0.9, 19.69], [0.0, 3.58, 19.69], [4.65, 0.9, 21.59], [3.1, 3.58, 21.59], [1.55, 0.9, 21.59], [0.0, 3.58, 21.59], [1.55, 4.48, 22.17], [3.1, 1.79, 22.17], [-1.55, 4.48, 22.17], [0.0, 1.79, 22.17], [1.55, 4.48, 24.06], [3.09, 1.78, 24.1], [-1.55, 4.5, 24.09], [0.02, 1.78, 24.09], [4.65, 0.9, 24.6], [3.1, 3.58, 24.6], [1.55, 0.9, 24.74], [-0.0, 3.58, 24.6], [4.65, 0.87, 26.5], [3.08, 3.6, 26.5], [1.55, 0.9, 26.79], [0.03, 3.6, 26.51], [1.55, 4.48, 26.93], [3.23, 1.87, 27.21], [-1.55, 4.33, 27.21], [-0.13, 1.87, 27.21], [4.65, 2.69, 28.45], [0.52, 2.67, 54.66], [1.55, 0.89, 52.88], [0.52, 2.67, 51.1], [1.55, 0.89, 47.7], [0.51, 2.68, 45.92], [1.55, 0.89, 44.14], [0.52, 2.68, 40.64], [1.55, 0.89, 38.85], [0.52, 2.68, 37.07], [1.55, 0.89, 33.69], [0.78, 2.7, 31.84], [1.55, 0.89, 29.99], [3.62, 4.47, 54.66], [4.65, 2.68, 52.88], [3.62, 4.46, 51.1], [4.65, 2.68, 47.7], [3.62, 4.47, 45.92], [4.65, 2.68, 44.14], [3.62, 4.47, 40.64], [4.65, 2.68, 38.85], [3.62, 4.47, 37.07], [4.65, 2.68, 33.45], [3.47, 4.69, 31.84], [4.65, 2.68, 30.49], [3.62, 0.88, 54.66], [1.55, 4.47, 52.88], [3.62, 0.88, 51.1], [1.55, 4.47, 47.7], [3.62, 0.89, 45.92], [1.55, 4.47, 44.14], [3.62, 0.89, 40.64], [1.55, 4.47, 38.85], [3.62, 0.89, 37.07], [1.55, 4.48, 33.73], [3.5, 0.65, 31.84], [1.55, 4.47, 29.91]], "relaxed_positions_A": [[3.12, 3.59, 6.78], [1.55, 0.87, 6.78], [-0.03, 3.59, 6.78], [1.55, 4.23, 7.32], [2.89, 1.91, 7.32], [-1.55, 4.48, 7.23], [0.21, 1.91, 7.32], [1.55, 4.5, 9.17], [3.12, 1.78, 9.17], [-1.55, 4.48, 9.2], [-0.02, 1.78, 9.17], [4.65, 0.89, 9.77], [3.13, 3.59, 9.75], [1.55, 0.87, 9.75], [-0.03, 3.59, 9.75], [4.65, 0.9, 11.64], [3.1, 3.58, 11.64], [1.55, 0.9, 11.64], [0.0, 3.58, 11.64], [1.55, 4.48, 12.23], [3.1, 1.79, 12.23], [-1.55, 4.48, 12.23], [0.0, 1.79, 12.23], [1.55, 4.48, 14.13], [3.1, 1.79, 14.13], [-1.55, 4.48, 14.13], [0.0, 1.79, 14.13], [4.65, 0.9, 14.72], [3.1, 3.58, 14.72], [1.55, 0.9, 14.72], [0.0, 3.58, 14.72], [4.65, 0.9, 16.61], [3.1, 3.58, 16.61], [1.55, 0.9, 16.61], [0.0, 3.58, 16.61], [1.55, 4.48, 17.2], [3.1, 1.79, 17.2], [-1.55, 4.48, 17.2], [0.0, 1.79, 17.2], [1.55, 4.48, 19.1], [3.1, 1.79, 19.1], [-1.55, 4.48, 19.1], [0.0, 1.79, 19.1], [4.65, 0.9, 19.69], [3.1, 3.58, 19.69], [1.55, 0.9, 19.69], [0.0, 3.58, 19.69], [4.65, 0.9, 21.59], [3.1, 3.58, 21.59], [1.55, 0.9, 21.59], [0.0, 3.58, 21.59], [1.55, 4.48, 22.17], [3.1, 1.79, 22.17], [-1.55, 4.48, 22.17], [0.0, 1.79, 22.17], [1.55, 4.48, 24.06], [3.09, 1.78, 24.09], [-1.55, 4.49, 24.09], [0.01, 1.78, 24.09], [4.65, 0.9, 24.62], [3.1, 3.58, 24.62], [1.55, 0.9, 24.76], [-0.0, 3.58, 24.62], [4.65, 0.87, 26.51], [3.08, 3.6, 26.51], [1.55, 0.9, 26.75], [0.02, 3.59, 26.51], [1.55, 4.48, 26.96], [3.22, 1.86, 27.24], [-1.55, 4.34, 27.24], [-0.12, 1.86, 27.24], [4.65, 2.69, 28.45], [0.52, 2.67, 54.73], [1.55, 0.89, 52.95], [0.52, 2.67, 51.17], [1.55, 0.89, 47.77], [0.52, 2.68, 45.99], [1.55, 0.89, 44.21], [0.52, 2.68, 40.71], [1.55, 0.89, 38.92], [0.52, 2.68, 37.14], [1.56, 0.89, 33.7], [0.79, 2.75, 31.84], [1.56, 0.89, 29.97], [3.63, 4.46, 54.73], [4.66, 2.68, 52.95], [3.62, 4.46, 51.17], [4.65, 2.68, 47.77], [3.62, 4.47, 45.99], [4.65, 2.68, 44.21], [3.62, 4.47, 40.71], [4.66, 2.68, 38.92], [3.62, 4.47, 37.14], [4.66, 2.68, 33.46], [3.42, 4.67, 31.84], [4.66, 2.69, 30.49], [3.63, 0.88, 54.73], [1.55, 4.47, 52.95], [3.62, 0.88, 51.17], [1.55, 4.47, 47.77], [3.62, 0.89, 45.99], [1.55, 4.47, 44.21], [3.62, 0.89, 40.71], [1.55, 4.47, 38.92], [3.62, 0.89, 37.14], [1.55, 4.47, 33.79], [3.56, 0.62, 31.84], [1.55, 4.47, 29.89]], "largest_force_eV_per_A": 0.065}, "notes_on_the_results": {"warnings": ["The slab of AlN carries a field, by which its levels are put 0.98 eV lower at the interface than in its middle. The values are less sure for that.", "Alone, the slab of AlN has states deep in its gap, as a face that isn't fully reconstructed does. Its bare levels, the dipole and the work may therefore be far from a real surface's, and so may the line-up where the crystals hardly bond.", "The joined cell has next to no gap in r²SCAN, so the offsets depend on how the states there are filled.", "The joined cell has rearranged, moving an atom of N in AlN by 1.9 Å, and another search could end elsewhere.", "Alone, the slab of AlN has rearranged, moving an atom of N by 1.9 Å. Its bare levels are that slab's, and the work is measured against it.", "The comparison with measurements ranked the pairs of endings by their works of separation less the learned potential's costs of cutting their faces, and wasn't repeated with this ranking."]}, "run_times": ["structure search with the learned potential PET-MAD and D3 (108 atoms): 441 s on 16 vCPUs (AMD EPYC).", "r²SCAN+rVV10 potentials and edges of a bulk crystal in our DFT code, 2 runs (4 to 6 atoms): 4 s each on 16 vCPUs (AMD EPYC).", "HSE06 band edges of a bulk crystal in our DFT code, 2 runs (4 to 6 atoms): 8 to 31 s each on 16 vCPUs (Intel Xeon).", "r²SCAN+rVV10 relaxation of a slab in our DFT code, 5 runs (36 to 108 atoms): 33 to 531 s each on 16 vCPUs (AMD EPYC).", "r²SCAN+rVV10 single point of a slab in our DFT code, 5 runs (36 to 108 atoms): 18 to 248 s each on 16 vCPUs (AMD EPYC, Intel Xeon).", "r²SCAN+rVV10 single points of two or three slabs that differ in their far faces, for the ranking, in our DFT code (72 to 88 atoms): 62 s on 16 vCPUs (Intel Xeon).", "HSE06 band edges of AlN, at listed points and over the zone, in our DFT code (4 atoms): 10 s on 16 vCPUs (AMD EPYC).", "HSE06 band edges of MoTe₂, at listed points and over the zone, in our DFT code (6 atoms): 16 s on 16 vCPUs (AMD EPYC)."]}